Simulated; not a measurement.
{"material": "F-43m SiGe(110) on R3m MoS₂(0001)", "family": "junctions of semiconductors and insulators", "design": {"substrate": "MoS2 R3m", "film": "SiGe", "fit": 1}, "method": "One abrupt interface between two stoichiometric slabs in vacuum, at 0 K, with the film strained to the substrate. Indices are on the axes of each space group's standard setting. Each crystal was relaxed beforehand in r²SCAN+rVV10 in VASP. The learned potential PET-MAD ranked its faces and endings, and with D3 chose the arrangement, and but for magnetic metals and some other magnets set the film's thinning and inner displacements and each slab's far face, which DFT holds as they are. r²SCAN+rVV10 in our DFT code (PAW, 480 eV, dipole correction) relaxed up to 6 Å on each side of the interface, and the same atoms of each slab alone, for up to three pairs of endings. The values are those of the pair with the highest work of separation less the cost of its two cuts, which is the potential's less what the bare slabs gain in DFT. Band edges are those of the unstrained bulk crystals in HSE06, plus any spin–orbit shift from r²SCAN in VASP, lined up by the atoms' potentials in each slab's middle, and followed to the interface along any field there.", "check_against_measurements": {"summary": "The valence offsets were compared with published measurements on 103 pairs, whatever face was measured, and the conduction offsets on 40, many of them derived from measured gaps. They were 0.91 and 0.93 eV off (root mean square). Half of the valence offsets were within 0.38 eV, but 19 missed by over 1 eV, and the worst by 3.9 eV. Sorted afterwards, those with a face that is said to be made neutral by a partly filled plane, or with a warning of a field, did no better than predicting no change, and those with a gap of over 6 eV were about 1.2 eV off. The work and the dipole are unchecked. About a fifth of the library was added after this comparison: most of its magnets, ordered alloys and semimetals, every crystal of over 24 atoms, and those with Pr, Nd or a noble gas.", "properties": {"valence offset": {"bar": "missed, with a mean error in a change of 0.92 eV, against a bar of 0.35 and 1.76 for predicting no change", "least_change_taken_as_resolved": "0.95 eV"}, "conduction offset": {"bar": "missed, with a mean error in a change of 0.70 eV, against a bar of 0.35 and 1.42 for predicting no change", "least_change_taken_as_resolved": "0.95 eV"}}}, "known_limit": "Our DFT code often warns that a k-mesh, which is shifted off Γ, lacks the crystal's symmetry. For 107 bulk crystals with that warning, the HSE06 gaps were within 0.1 eV of VASP's. Its effect on the slabs is untested. A slab of diamond, Si, Ge or a Si–Ge alloy has its far face, away from the interface, capped with hydrogen, which the counts of atoms include.", "warnings": ["Nothing tests whether the two crystals would react, or whether this interface could be grown. Other faces, endings or oxygen contents can give very different values."], "caution": "Some of these results are doubtful; see the notes after them.", "substrate": {"formula": "MoS2", "space_group": "R3m", "lattice_lengths_A": [3.178, 3.178, 18.608], "face": "(0001)", "cells_in_the_ending": 1, "outer_planes_before_relaxing": "S, Mo at 1.6 Å", "hse06_gap_eV": 1.41, "r2scan_rvv10_gap_without_spin_orbit_coupling_eV": 1.02, "spin_orbit_coupling_included": true, "bare_ionisation_energy_eV": 5.74, "bare_electron_affinity_eV": 4.33}, "film": {"formula": "SiGe", "space_group": "F-43m", "lattice_lengths_A": [5.53, 5.53, 5.53], "face": "(110)", "cells_in_the_ending": 1, "outer_planes_before_relaxing": "SiGe, SiGe at 2.0 Å", "note": "The lattice lengths are the unstrained crystal's, and the bare levels the strained film's.", "hse06_gap_eV": 1.01, "r2scan_rvv10_gap_without_spin_orbit_coupling_eV": 0.72, "spin_orbit_coupling_included": true, "bare_ionisation_energy_eV": 5.15, "bare_electron_affinity_eV": 4.15}, "fit": "4 cells of SiGe(110) on 10 of MoS₂(0001), with [001] along [10-10], in 87.4 Å² and 224 atoms; the film is strained by +1.6% and −0.5% in the plane and +0.0% along its normal", "values": {"valence_offset_eV": 0.43, "conduction_offset_eV": 0.02, "work_of_separation_J_per_m2": 0.27, "shortest_distance_across_A": 3.08, "interface_dipole_eV": -0.16, "alignment": "between types I and II, as the two conduction edges are nearly level"}, "standard_errors": {}, "definitions": {"valence_offset_eV": "The film's valence edge less the substrate's.", "conduction_offset_eV": "The film's conduction edge less the substrate's.", "work_of_separation_J_per_m2": "The energy to part the interface into two relaxed slabs, with the film still strained.", "shortest_distance_across_A": "The shortest distance between an atom of the substrate and one of the film.", "interface_dipole_eV": "How far joining raises the film's levels against the substrate's, from where a common vacuum level puts them."}, "search": ["the learned potential PET-MAD, with D3's dispersion, relaxed 32 placings, and has a work of separation of 0.34 J/m² for this one", "MoS₂ ends, before relaxing and in one cell of its face, in S, Mo at 1.6 Å", "SiGe ends, before relaxing and in one cell of its face, in SiGe, SiGe at 2.0 Å"], "other_endings": [], "bonding": "shortest distance across 3.08 Å (Ge–S, the film's atom first); contacts within 1.17 times their covalent radii and 0.7 Å of both atoms' shortest: none", "structure": {"cell_A": [[0.0, 5.504, 0.0], [-15.888, 0.0, 0.0], [0.0, 0.0, 60.48]], "symbols": "S Mo S S Mo S S Mo S S Mo S S Mo S S Mo S S Mo S S Mo S S Mo S S Mo S S Mo S S Mo S S Mo S S Mo S S Mo S S Mo S S Mo S S Mo S S Mo S S Mo S S Mo S S Mo S S Mo S S Mo S S Mo S S Mo S S Mo S S Mo S S Mo S S Mo S S Mo S S Mo S S Mo S S Mo S S Mo S S Mo S S Mo S S Mo S S Mo S S Mo S Ge Si Ge Si Ge Si Ge Si Ge Si Ge Si Ge Si Ge Si Ge Si Ge Si Ge Si Ge Si H H Ge Si Ge Si Ge Si Ge Si Ge Si Ge Si Ge Si Ge Si Ge Si Ge Si Ge Si Ge Si H H Ge Si Ge Si Ge Si Ge Si Ge Si Ge Si Ge Si Ge Si Ge Si Ge Si Ge Si Ge Si H H Ge Si Ge Si Ge Si Ge Si Ge Si Ge Si Ge Si Ge Si Ge Si Ge Si Ge Si Ge Si H H", "substrate_atoms": 120, "positions_from_the_learned_potential_A": [[-11.12, 0.93, 6.92], [-11.12, 2.76, 8.48], [-11.12, 0.93, 10.03], [-12.71, 0.0, 13.07], [-12.71, 1.83, 14.62], [-12.71, 0.0, 16.18], [-12.71, 1.83, 19.27], [-11.12, 0.92, 20.82], [-12.71, 1.83, 22.38], [-11.15, 0.92, 25.47], [-11.08, 2.71, 27.08], [-11.04, 0.89, 28.64], [-12.71, 3.68, 6.92], [-12.71, 0.01, 8.48], [-12.71, 3.68, 10.03], [-14.3, 2.75, 13.07], [-14.3, 4.59, 14.62], [-14.3, 2.75, 16.18], [-14.3, 4.59, 19.27], [-12.71, 3.67, 20.82], [-14.3, 4.59, 22.38], [-12.7, 3.67, 25.56], [-12.7, 0.04, 27.08], [-12.7, 3.65, 28.64], [-7.95, 0.93, 6.92], [-7.95, 2.76, 8.48], [-7.95, 0.93, 10.03], [-9.53, 0.0, 13.07], [-9.53, 1.83, 14.62], [-9.53, 0.0, 16.18], [-9.53, 1.83, 19.27], [-7.94, 0.92, 20.82], [-9.53, 1.83, 22.38], [-8.0, 0.9, 25.34], [-7.92, 2.73, 26.92], [-7.86, 0.88, 28.45], [-9.53, 3.68, 6.92], [-9.54, 0.01, 8.48], [-9.53, 3.68, 10.03], [-11.12, 2.75, 13.07], [-11.12, 4.59, 14.62], [-11.12, 2.75, 16.18], [-11.12, 4.59, 19.27], [-9.53, 3.67, 20.82], [-11.12, 4.59, 22.38], [-9.58, 3.65, 25.44], [-9.53, 5.5, 26.99], [-9.39, 3.66, 28.58], [-4.77, 0.93, 6.92], [-4.77, 2.76, 8.48], [-4.77, 0.93, 10.03], [-6.36, 0.0, 13.07], [-6.36, 1.83, 14.62], [-6.36, 0.0, 16.18], [-6.36, 1.83, 19.27], [-4.77, 0.92, 20.82], [-6.36, 1.83, 22.38], [-4.76, 0.89, 25.26], [-4.76, 2.73, 26.83], [-4.76, 0.9, 28.38], [-6.36, 3.68, 6.92], [-6.36, 0.01, 8.48], [-6.36, 3.68, 10.03], [-7.94, 2.75, 13.07], [-7.94, 4.59, 14.62], [-7.94, 2.75, 16.18], [-7.94, 4.59, 19.27], [-6.36, 3.67, 20.82], [-7.94, 4.59, 22.38], [-6.38, 3.64, 25.3], [-6.34, 5.49, 26.84], [-6.29, 3.68, 28.39], [-1.59, 0.93, 6.92], [-1.59, 2.76, 8.48], [-1.59, 0.93, 10.03], [-3.18, 0.0, 13.07], [-3.18, 1.83, 14.62], [-3.18, 0.0, 16.18], [-3.18, 1.83, 19.27], [-1.59, 0.92, 20.82], [-3.18, 1.83, 22.38], [-1.51, 0.9, 25.34], [-1.59, 2.73, 26.92], [-1.66, 0.89, 28.44], [-3.18, 3.68, 6.92], [-3.18, 0.01, 8.48], [-3.18, 3.68, 10.03], [-4.77, 2.75, 13.07], [-4.77, 4.59, 14.62], [-4.77, 2.75, 16.18], [-4.77, 4.59, 19.27], [-3.18, 3.67, 20.82], [-4.77, 4.59, 22.38], [-3.13, 3.64, 25.29], [-3.17, 5.49, 26.84], [-3.22, 3.68, 28.38], [-14.3, 0.93, 6.92], [-14.3, 2.76, 8.48], [-14.3, 0.93, 10.03], [-0.0, 0.0, 13.07], [-0.0, 1.83, 14.62], [-15.89, 0.0, 16.18], [-0.0, 1.83, 19.27], [-14.3, 0.92, 20.82], [-15.89, 1.83, 22.38], [-14.25, 0.92, 25.47], [-14.32, 2.71, 27.08], [-14.36, 0.89, 28.64], [-0.0, 3.68, 6.92], [-0.0, 0.01, 8.48], [-0.0, 3.68, 10.03], [-1.59, 2.75, 13.07], [-1.59, 4.59, 14.62], [-1.59, 2.75, 16.18], [-1.59, 4.59, 19.27], [-0.0, 3.67, 20.82], [-1.59, 4.59, 22.38], [-15.82, 3.65, 25.44], [-15.87, 5.5, 26.98], [-0.12, 3.66, 28.58], [-8.72, 4.62, 52.3], [-10.71, 0.44, 52.32], [-6.73, 1.85, 50.39], [-8.72, 3.21, 50.39], [-8.72, 4.6, 48.43], [-6.74, 0.46, 48.44], [-6.74, 1.85, 46.48], [-8.73, 3.21, 46.48], [-8.73, 4.6, 44.53], [-6.74, 0.46, 44.53], [-6.74, 1.85, 42.57], [-8.73, 3.21, 42.57], [-8.73, 4.6, 40.62], [-6.74, 0.46, 40.62], [-6.74, 1.85, 38.66], [-8.73, 3.21, 38.66], [-8.73, 4.6, 36.71], [-6.74, 0.46, 36.71], [-6.75, 1.87, 34.77], [-8.73, 3.22, 34.74], [-8.73, 4.6, 32.76], [-6.79, 0.53, 32.77], [-6.69, 1.84, 30.78], [-8.71, 3.16, 30.82], [-8.72, 3.73, 53.56], [-10.7, 1.32, 53.53], [-12.69, 4.62, 52.3], [-14.68, 0.44, 52.32], [-10.71, 1.85, 50.39], [-12.69, 3.21, 50.39], [-12.7, 4.6, 48.43], [-10.71, 0.46, 48.44], [-10.71, 1.85, 46.48], [-12.7, 3.21, 46.48], [-12.7, 4.6, 44.53], [-10.71, 0.46, 44.53], [-10.71, 1.85, 42.57], [-12.7, 3.21, 42.57], [-12.7, 4.6, 40.62], [-10.71, 0.46, 40.62], [-10.71, 1.85, 38.66], [-12.7, 3.21, 38.66], [-12.7, 4.6, 36.71], [-10.71, 0.46, 36.71], [-10.71, 1.85, 34.77], [-12.7, 3.2, 34.75], [-12.7, 4.58, 32.78], [-10.72, 0.41, 32.85], [-10.69, 1.83, 30.97], [-12.69, 3.13, 30.86], [-12.69, 3.73, 53.56], [-14.67, 1.32, 53.53], [-0.78, 4.62, 52.3], [-2.76, 0.44, 52.32], [-14.68, 1.85, 50.39], [-0.78, 3.21, 50.39], [-0.78, 4.6, 48.43], [-14.68, 0.46, 48.44], [-14.69, 1.85, 46.48], [-0.78, 3.21, 46.48], [-0.78, 4.6, 44.53], [-14.69, 0.46, 44.53], [-14.69, 1.85, 42.57], [-0.78, 3.21, 42.57], [-0.78, 4.6, 40.62], [-14.69, 0.46, 40.62], [-14.69, 1.85, 38.66], [-0.78, 3.21, 38.66], [-0.78, 4.6, 36.71], [-14.69, 0.46, 36.71], [-14.69, 1.85, 34.76], [-0.78, 3.23, 34.74], [-0.78, 4.6, 32.76], [-14.68, 0.4, 32.84], [-14.7, 1.83, 30.97], [-0.79, 3.16, 30.82], [-0.78, 3.73, 53.56], [-2.76, 1.32, 53.53], [-4.75, 4.62, 52.3], [-6.73, 0.44, 52.32], [-2.76, 1.85, 50.39], [-4.75, 3.21, 50.39], [-4.75, 4.6, 48.43], [-2.77, 0.46, 48.44], [-2.77, 1.85, 46.48], [-4.76, 3.21, 46.48], [-4.76, 4.6, 44.53], [-2.77, 0.46, 44.53], [-2.77, 1.85, 42.57], [-4.76, 3.21, 42.57], [-4.76, 4.6, 40.62], [-2.77, 0.46, 40.62], [-2.77, 1.85, 38.66], [-4.76, 3.21, 38.66], [-4.76, 4.6, 36.71], [-2.77, 0.46, 36.71], [-2.75, 1.87, 34.77], [-4.75, 3.23, 34.75], [-4.75, 4.78, 32.89], [-2.72, 0.54, 32.77], [-2.82, 1.84, 30.77], [-4.75, 3.04, 31.36], [-4.75, 3.73, 53.56], [-6.73, 1.32, 53.53]], "relaxed_positions_A": [[-11.12, 0.93, 6.92], [-11.12, 2.76, 8.48], [-11.12, 0.93, 10.03], [-12.71, 0.0, 13.07], [-12.71, 1.83, 14.62], [-12.71, 0.0, 16.18], [-12.71, 1.83, 19.27], [-11.12, 0.92, 20.82], [-12.71, 1.83, 22.38], [-11.11, 0.87, 25.31], [-11.12, 2.69, 26.89], [-11.13, 0.85, 28.41], [-12.71, 3.68, 6.92], [-12.71, 0.01, 8.48], [-12.71, 3.68, 10.03], [-14.3, 2.75, 13.07], [-14.3, 4.59, 14.62], [-14.3, 2.75, 16.18], [-14.3, 4.59, 19.27], [-12.71, 3.67, 20.82], [-14.3, 4.59, 22.38], [-12.7, 3.6, 25.33], [-12.7, -0.05, 26.85], [-12.7, 3.62, 28.44], [-7.95, 0.93, 6.92], [-7.95, 2.76, 8.48], [-7.95, 0.93, 10.03], [-9.53, 0.0, 13.07], [-9.53, 1.83, 14.62], [-9.53, 0.0, 16.18], [-9.53, 1.83, 19.27], [-7.94, 0.92, 20.82], [-9.53, 1.83, 22.38], [-7.93, 0.88, 25.35], [-7.94, 2.71, 26.92], [-7.96, 0.87, 28.46], [-9.53, 3.68, 6.92], [-9.54, 0.01, 8.48], [-9.53, 3.68, 10.03], [-11.12, 2.75, 13.07], [-11.12, 4.59, 14.62], [-11.12, 2.75, 16.18], [-11.12, 4.59, 19.27], [-9.53, 3.67, 20.82], [-11.12, 4.59, 22.38], [-9.52, 3.62, 25.35], [-9.53, 5.46, 26.88], [-9.54, 3.63, 28.45], [-4.77, 0.93, 6.92], [-4.77, 2.76, 8.48], [-4.77, 0.93, 10.03], [-6.36, 0.0, 13.07], [-6.36, 1.83, 14.62], [-6.36, 0.0, 16.18], [-6.36, 1.83, 19.27], [-4.77, 0.92, 20.82], [-6.36, 1.83, 22.38], [-4.76, 0.89, 25.37], [-4.76, 2.72, 26.94], [-4.76, 0.88, 28.48], [-6.36, 3.68, 6.92], [-6.36, 0.01, 8.48], [-6.36, 3.68, 10.03], [-7.94, 2.75, 13.07], [-7.94, 4.59, 14.62], [-7.94, 2.75, 16.18], [-7.94, 4.59, 19.27], [-6.36, 3.67, 20.82], [-7.94, 4.59, 22.38], [-6.34, 3.63, 25.38], [-6.35, 5.47, 26.92], [-6.36, 3.64, 28.48], [-1.59, 0.93, 6.92], [-1.59, 2.76, 8.48], [-1.59, 0.93, 10.03], [-3.18, 0.0, 13.07], [-3.18, 1.83, 14.62], [-3.18, 0.0, 16.18], [-3.18, 1.83, 19.27], [-1.59, 0.92, 20.82], [-3.18, 1.83, 22.38], [-1.59, 0.88, 25.35], [-1.58, 2.71, 26.92], [-1.56, 0.87, 28.46], [-3.18, 3.68, 6.92], [-3.18, 0.01, 8.48], [-3.18, 3.68, 10.03], [-4.77, 2.75, 13.07], [-4.77, 4.59, 14.62], [-4.77, 2.75, 16.18], [-4.77, 4.59, 19.27], [-3.18, 3.67, 20.82], [-4.77, 4.59, 22.38], [-3.18, 3.63, 25.37], [-3.17, 5.47, 26.91], [-3.16, 3.64, 28.48], [-14.3, 0.93, 6.92], [-14.3, 2.76, 8.48], [-14.3, 0.93, 10.03], [0.0, 0.0, 13.07], [0.0, 1.83, 14.62], [-15.89, 0.0, 16.18], [0.0, 1.83, 19.27], [-14.3, 0.92, 20.82], [-15.89, 1.83, 22.38], [-14.3, 0.87, 25.31], [-14.29, 2.69, 26.89], [-14.28, 0.85, 28.41], [-0.0, 3.68, 6.92], [-0.0, 0.01, 8.48], [-0.0, 3.68, 10.03], [-1.59, 2.75, 13.07], [-1.59, 4.59, 14.62], [-1.59, 2.75, 16.18], [-1.59, 4.59, 19.27], [0.0, 3.67, 20.82], [-1.59, 4.59, 22.38], [-15.89, 3.62, 25.34], [-15.88, 5.46, 26.87], [0.02, 3.63, 28.45], [-8.72, 4.77, 52.93], [-10.7, 0.6, 52.94], [-6.73, 2.0, 51.01], [-8.72, 3.36, 51.01], [-8.72, 4.75, 49.06], [-6.74, 0.61, 49.06], [-6.74, 2.0, 47.11], [-8.72, 3.37, 47.11], [-8.72, 4.76, 45.15], [-6.74, 0.62, 45.15], [-6.74, 2.0, 43.2], [-8.72, 3.37, 43.2], [-8.72, 4.76, 41.25], [-6.74, 0.62, 41.25], [-6.74, 2.0, 39.29], [-8.72, 3.37, 39.29], [-8.72, 4.76, 37.34], [-6.74, 0.62, 37.34], [-6.74, 2.0, 35.37], [-8.72, 3.36, 35.38], [-8.71, 4.81, 33.44], [-6.74, 0.68, 33.37], [-6.71, 1.84, 31.22], [-8.68, 2.95, 32.0], [-8.72, 3.88, 54.18], [-10.7, 1.48, 54.15], [-12.69, 4.77, 52.93], [-14.67, 0.6, 52.94], [-10.7, 2.0, 51.01], [-12.69, 3.36, 51.01], [-12.69, 4.75, 49.06], [-10.71, 0.61, 49.06], [-10.71, 2.0, 47.11], [-12.7, 3.37, 47.11], [-12.7, 4.76, 45.15], [-10.71, 0.62, 45.15], [-10.71, 2.0, 43.2], [-12.7, 3.37, 43.2], [-12.7, 4.76, 41.25], [-10.71, 0.62, 41.25], [-10.71, 2.0, 39.29], [-12.7, 3.37, 39.29], [-12.7, 4.76, 37.34], [-10.71, 0.62, 37.34], [-10.71, 1.99, 35.37], [-12.7, 3.35, 35.38], [-12.7, 4.79, 33.43], [-10.71, 0.64, 33.37], [-10.68, 1.87, 31.29], [-12.7, 2.95, 31.97], [-12.69, 3.88, 54.18], [-14.67, 1.48, 54.15], [-0.77, 4.77, 52.93], [-2.76, 0.6, 52.94], [-14.67, 2.0, 51.01], [-0.77, 3.36, 51.01], [-0.78, 4.75, 49.06], [-14.68, 0.61, 49.06], [-14.68, 2.0, 47.11], [-0.78, 3.37, 47.11], [-0.78, 4.76, 45.15], [-14.68, 0.62, 45.15], [-14.68, 2.0, 43.2], [-0.78, 3.37, 43.2], [-0.78, 4.76, 41.25], [-14.68, 0.62, 41.25], [-14.68, 2.0, 39.29], [-0.78, 3.37, 39.29], [-0.78, 4.76, 37.34], [-14.68, 0.62, 37.34], [-14.68, 1.99, 35.37], [-0.78, 3.36, 35.38], [-0.79, 4.81, 33.44], [-14.68, 0.64, 33.37], [-14.71, 1.87, 31.29], [-0.82, 2.95, 31.99], [-0.77, 3.88, 54.18], [-2.75, 1.48, 54.15], [-4.74, 4.77, 52.93], [-6.73, 0.6, 52.94], [-2.76, 2.0, 51.01], [-4.75, 3.36, 51.01], [-4.75, 4.75, 49.06], [-2.76, 0.61, 49.06], [-2.77, 2.0, 47.11], [-4.75, 3.37, 47.11], [-4.75, 4.76, 45.15], [-2.77, 0.62, 45.15], [-2.77, 2.0, 43.2], [-4.75, 3.37, 43.2], [-4.75, 4.76, 41.25], [-2.77, 0.62, 41.25], [-2.77, 2.0, 39.29], [-4.75, 3.37, 39.29], [-4.75, 4.76, 37.34], [-2.77, 0.62, 37.34], [-2.77, 2.0, 35.37], [-4.75, 3.37, 35.38], [-4.75, 4.82, 33.44], [-2.77, 0.68, 33.37], [-2.8, 1.84, 31.22], [-4.75, 2.97, 32.0], [-4.75, 3.88, 54.18], [-6.72, 1.48, 54.15]], "largest_force_eV_per_A": 0.043}, "notes_on_the_results": {"warnings": ["Alone, the slab of SiGe has states deep in its gap, as a face that isn't fully reconstructed does. Its bare levels, the dipole and the work may therefore be far from a real surface's.", "The joined cell has next to no gap in r²SCAN, so the offsets depend on how the states there are filled."]}, "run_times": ["structure search with the learned potential PET-MAD and D3 (224 atoms): 411 s on 16 vCPUs (AMD EPYC).", "r²SCAN+rVV10 potentials and edges of a bulk crystal in our DFT code, 2 runs (2 to 3 atoms): 3 to 9 s each on 16 vCPUs (AMD EPYC).", "HSE06 band edges of a bulk crystal in our DFT code, 2 runs (2 to 3 atoms): 4 to 17 s each on 16 vCPUs (AMD EPYC).", "r²SCAN+rVV10 relaxation of a slab in our DFT code, 3 runs (104 to 224 atoms): 160 to 1,415 s each on 16 vCPUs (AMD EPYC, Intel Xeon).", "r²SCAN+rVV10 single point of a slab in our DFT code, 3 runs (104 to 224 atoms): 66 to 469 s each on 16 vCPUs (AMD EPYC, Intel Xeon)."]}